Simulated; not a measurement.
{"property": "segregation of a dopant, solute or vacancy to a planar fault", "host": "TaSi2", "host_structure": "C40", "fault": "stacking fault on (0 0 0 1), with a shift of 1/6[2 -1 -1 0]", "guest": "Sc on a site of Ta", "series": ["Guests on sites of Ta at the stacking fault on (0 0 0 1), with a shift of 1/6[2 -1 -1 0] in C40 TaSi2"], "definition": "A segregation energy is that of the cell with the guest at a site, less that with it at the reference, 12.1 Å from the fault's middle. A negative one means that the fault binds the guest.", "method": "r²SCAN, with plane waves and PAW, in a fixed periodic cell of 144 sites, in which the faults lie 26 Å apart and the guest 9.6 Å from its images. The learned potential PET-MAD, which knows no charge, relaxed 15 starts, with the guest or its neighbours pushed off each site. r²SCAN relaxed every atom, from each ideal site, keeping each start's symmetry. The plane waves faded out smoothly about a cutoff of 330 eV, with Gaussian smearing of 0.2 eV, and energies are taken to zero width. It was relaxed on 3×3×1 k-points, and its energy is on 8×8×2. The DFT code's search for lower electronic states ran on each final structure, on the coarser mesh, and included magnetic ones. PBEsol and RPBE repeated the main sites as single points on r²SCAN's structures, at 300 and 300 eV. The structures were scaled by 0.998 for PBEsol and 1.011 for RPBE, which brings the pure host to that functional's own volume. There is no spin–orbit coupling, and no vibration or temperature. Neighbours are listed out to 3.11 Å, or to 1.22 times the nearest one's distance if that is more.", "known_errors": "These segregation energies haven't been checked against measurements. Wider or longer cells, or denser k-meshes, moved the energies of ten substitutional solutes in nonmagnetic elemental metals by 0.005 eV (5%) on average, and at most by 0.02. Larger cells weren't tried in compounds. A search with three times the starts and no symmetry changed one of 13 cases drawn at random, none of them an interstitial, by over 0.01 eV. That was Ni in TiN, by 0.06, which can leave its site in several directions. A metal's expansion is an estimate, corrected by the finer mesh's stress and a guessed stiffness, and can differ by 0.05 Å from its relaxed structure's.", "segregation_energy_on_the_site_nearest_the_fault's_middle_eV": {"r2SCAN": 0.17, "PBEsol": 0.171, "RPBE": 0.151}, "agreement": "The methods agree on the sign. They span 0.02, or 12% of their mean size.", "lowest_site_near_the_fault": {"height_ang": -3.3, "segregation_energy_eV": {"r2SCAN": 0.115, "PBEsol": 0.11, "RPBE": 0.106}}, "sites": [{"height_ang": 1.11, "segregation_energy_eV": {"r2SCAN": 0.17, "PBEsol": 0.171, "RPBE": 0.151}, "r2SCAN": {"without_the_guest": {"neighbours_ang": "4 Si at 2.636, 4 Si at 2.745, 2 Si at 2.783", "bader_charge_e": 0.92}, "neighbours_ang": "2 Si at 2.653, 2 Si at 2.658, 2 Si at 2.754, 2 Si at 2.790, 2 Si at 2.814", "move_off_the_site_ang": 0.01, "bader_charge_e": 1.39, "segregation_on_the_coarser_mesh_eV": 0.156}}, {"height_ang": -1.16, "segregation_energy_eV": {"r2SCAN": 0.185, "PBEsol": 0.192, "RPBE": 0.178}, "r2SCAN": {"without_the_guest": {"neighbours_ang": "2 Si at 2.582, 2 Si at 2.677, 2 Si at 2.698, 2 Si at 2.718, 2 Si at 2.861", "bader_charge_e": 0.93}, "neighbours_ang": "2 Si at 2.612, 2 Si at 2.685, 2 Si at 2.713, 2 Si at 2.736, 2 Si at 2.878", "move_off_the_site_ang": 0.05, "bader_charge_e": 1.38, "segregation_on_the_coarser_mesh_eV": 0.153}}, {"height_ang": -3.3, "segregation_energy_eV": {"r2SCAN": 0.115, "PBEsol": 0.11, "RPBE": 0.106}, "r2SCAN": {"without_the_guest": {"neighbours_ang": "2 Si at 2.615, 2 Si at 2.623, 4 Si at 2.713, 2 Si at 2.849", "bader_charge_e": 0.95}, "neighbours_ang": "2 Si at 2.623, 2 Si at 2.637, 2 Si at 2.718, 2 Si at 2.724, 2 Si at 2.857", "move_off_the_site_ang": 0.01, "bader_charge_e": 1.37, "segregation_on_the_coarser_mesh_eV": 0.109}}, {"height_ang": -12.06, "segregation_energy_eV": {"r2SCAN": -0.005}, "r2SCAN": {"without_the_guest": {"neighbours_ang": "4 Si at 2.604, 4 Si at 2.724, 2 Si at 2.825", "bader_charge_e": 0.94}, "neighbours_ang": "4 Si at 2.619, 4 Si at 2.725, 2 Si at 2.845", "move_off_the_site_ang": 0.0, "bader_charge_e": 1.37, "segregation_on_the_coarser_mesh_eV": -0.005}}, {"height_ang": 12.11, "role": "the reference", "stands_at_eV": 0.0, "r2SCAN": {"without_the_guest": {"neighbours_ang": "4 Si at 2.604, 4 Si at 2.724, 2 Si at 2.825", "bader_charge_e": 0.94}, "neighbours_ang": "4 Si at 2.619, 4 Si at 2.726, 2 Si at 2.843", "move_off_the_site_ang": 0.0, "bader_charge_e": 1.37}}], "change_in_the_fault's_energy_for_each_percent_of_those_sites_mJ_per_m2": {"about": "It's an estimate for dilute guests spread at random, with no segregation. One part sums the energies on the 3 atomic planes of Ta nearest the fault, and is uncertain by about 0.1, from the reference alone. The other is from the fault's own stress, as each per cent changes the lattice by +0.03%, taken as alike along all axes.", "r2SCAN": 5.4, "its_parts": {"from_the_sites": 3.8, "from_the_lattice": 1.6}}, "relaxation_volume_at_the_reference_from_the_cell's_pressure_r2SCAN_ang3": 4.0, "clean_fault_r2SCAN": {"energy_mJ_per_m2": 368, "expansion_along_the_normal_ang": 0.12, "volume_for_each_site_ang3": 14.46}, "perfect_crystal_r2SCAN": {"space_group": "P6_222 (180)", "unstrained_cell_to_which_the_indices_refer": {"a_ang": 4.776, "b_ang": 4.776, "c_ang": 6.558, "alpha": 90.0, "beta": 90.0, "gamma": 120.0}, "bulk_modulus_at_fixed_shape_and_sites_GPa": 196}, "structures_r2SCAN": {"about": "The atoms are those nearest the guest, in Å from it, with z along the fault's normal.", "cell_ang": [[9.552, 0.0, 0.0], [-4.776, 8.273, 0.0], [-1.194, 2.068, 26.35]], "at_a_height_of_1.11_ang": ["Sc 0.000 0.000 0.000", "Si 1.194 -0.771 -2.240", "Si -1.195 0.773 -2.239", "Si 1.175 -0.744 2.265", "Si -1.175 0.746 2.264", "Si 2.390 -1.369 0.023", "Si -2.390 1.369 0.022", "Si 2.429 1.373 0.018", "Si -2.429 -1.373 0.019", "Si 0.001 -2.814 0.022", "Si 0.000 2.815 0.022", "Ta -1.200 -2.058 -2.264", "Ta 1.197 2.059 -2.264", "Ta -1.192 -2.057 2.291", "Ta 1.194 2.059 2.292", "Si 1.205 -3.345 -2.221", "Si -1.206 3.346 -2.221", "Si 1.219 -3.369 2.253", "Si -1.218 3.372 2.254", "Si 3.595 0.787 -2.225", "Si -3.596 -0.786 -2.225", "Si 3.610 0.762 2.255", "Si -3.609 -0.758 2.256", "Si -0.003 -1.292 -4.424", "Si 0.001 1.295 -4.425", "Si 0.068 -1.404 4.448", "Si -0.068 1.408 4.448"], "at_the_reference": ["Sc 0.000 0.000 0.000", "Si 0.037 1.399 2.213", "Si -0.036 -1.401 2.213", "Si -1.192 -0.733 -2.215", "Si 1.194 0.732 -2.215", "Si -2.324 -1.423 0.000", "Si 0.070 2.725 -0.001", "Si 2.325 1.422 0.000", "Si -0.069 -2.725 0.000", "Si -2.462 1.421 -0.001", "Si 2.463 -1.421 -0.001", "Ta -2.384 0.002 2.195", "Ta -1.194 2.065 -2.194", "Ta 2.386 -0.002 2.195", "Ta 1.195 -2.066 -2.194", "Si -2.340 -2.728 2.196", "Si 2.341 2.727 2.196", "Si 1.194 3.390 -2.198", "Si -1.192 -3.391 -2.198", "Si -2.445 2.725 2.194", "Si -3.583 0.754 -2.197", "Si 2.446 -2.726 2.194", "Si 3.584 -0.755 -2.197", "Si -1.193 -0.759 4.383", "Si 1.195 0.757 4.383", "Si 0.058 1.415 -4.388", "Si -0.055 -1.416 -4.388", "Ta 0.003 4.141 2.194"]}, "run_times": ["r²SCAN relaxation of the perfect crystal, in the DFT code (9 atoms): 55 s on 8 vCPUs (AMD EPYC).", "a search of a boundary's structures on the learned potential PET-MAD (36 atoms): 29 s on 16 vCPUs (AMD EPYC).", "r²SCAN relaxation of a fault, with single points of it and of the perfect crystal, in the DFT code (36 atoms): 494 s on 16 vCPUs (AMD EPYC).", "a search of a guest's sites and forms on the learned potential PET-MAD (144 atoms): 50 s on 16 vCPUs (AMD EPYC).", "r²SCAN runs of the wide cell without a guest, in the DFT code, 2 runs (144 atoms): 390 to 1,024 s each on 16 vCPUs (Intel Xeon).", "r²SCAN relaxation and single point of a guest at one site, in the DFT code, 5 runs (144 atoms): 859 to 1,432 s each on 16 vCPUs (AMD EPYC, Intel Xeon).", "PBEsol search for the perfect crystal's volume, in the DFT code (9 atoms): 19 s on 8 vCPUs (AMD EPYC).", "PBEsol single points on r²SCAN's structures, in the DFT code, 4 runs (144 atoms): 489 to 1,347 s each on 16 vCPUs (AMD EPYC, Intel Xeon).", "RPBE search for the perfect crystal's volume, in the DFT code (9 atoms): 19 s on 8 vCPUs (AMD EPYC).", "RPBE single points on r²SCAN's structures, in the DFT code, 4 runs (144 atoms): 413 to 2,162 s each on 16 vCPUs (AMD EPYC, Intel Xeon)."]}